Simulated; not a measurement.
{"formula": "Ca2Pd6Ge", "space_group": "R-3m", "property": "Bader charges", "method": {"name": "r²SCAN, with Bader's analysis of the density", "program": "our DFT code", "known_error": "In our tests on over 100 crystals, our DFT code's and VASP's mean charges of an element differed by 0.01 e in the median, and by about 0.3 e at most, in perchlorates, where our DFT code's match a calculation with all the electrons."}, "notes": ["A Bader charge is not an oxidation state: in a salt it's usually smaller, and in an alloy it also counts how the atoms share the space.", "Our own script averages the atoms' charges, and gives any maximum of the density on a bond between two like atoms of a non-metal or metalloid to those atoms.", "Electrons between the atoms, as in an electride, count as an atom's unless the density has a maximum there."], "caution": "The crystal's structure or ground state is in some doubt; see the notes after the results.", "values": {"mean_charges_e": {"Ca": 1.41, "Pd": -0.52, "Ge": 0.31}, "mean_basin_volumes_Å3": {"Ca": 12.9, "Pd": 20.2, "Ge": 14.5}}, "structure": {"cell": {"a": 5.738, "c": 17.002}, "sites": [["Ca", "6c", 0, 0, 0.2719], ["Pd", "18h", 0.1632, 0.8368, 0.5644], ["Ge", "3a", 0, 0, 0]], "relaxed_in": "r²SCAN", "starting_structure": "a guess, made by putting other elements into another crystal's structure, and relaxing or resizing it with learned potentials"}, "ground_state": {"method": "r²SCAN", "program": "our DFT code", "energy_above_hull_meV_per_atom": 0, "magnetic_order": "none"}, "notes_on_the_results": {"notes": ["The remaining notes are on the crystal's structure and ground state.", "Learned potentials relaxed some other structures of this formula and put them higher, and DFT didn't calculate them, so one may still be lower."]}, "run_times": {"this_property": ["Our DFT code, r²SCAN single point with Bader charges (9 atoms, 675 k-points): 19 s on 4 vCPUs (AMD EPYC)."]}}